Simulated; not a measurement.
{"title": "Mg (adatom) + In (top layer) → Mg (top layer) + In (adatom), on InP(110)", "sort": "incorporation of an adatom", "process": "epitaxy on InP from the vapour, or its doping, pretreatment or contamination", "equation": "Mg (adatom) + In (top layer) → Mg (top layer) + In (adatom)", "surface": "InP(110): unreconstructed, and the face of cleavage rather than the usual one of growth. It is clean.", "series": [{"series": "incorporation of an adatom, as the dopant changes (its sublattice: cation sites; crystal: InP; face: (110); cover: none)", "what_changes": "the dopant", "here": "Mg"}, {"series": "incorporation of an adatom, as the crystal changes (dopant: Mg; its sublattice: cation sites; face: (110); cover: none)", "what_changes": "the crystal", "here": "InP"}], "method": {"slab": "The slab has 5 atomic layers, and was built at the bulk's r²SCAN+rVV10 lattice constants. Its lowest layer is held, as is the underside's ending of H. The top's reconstruction and cover were chosen, and weren't tested against others. For this record DFT relaxed all but the 24 held atoms of the slab's 73 (In₃₀MgP₃₀H₁₂), in a periodic cell of 12.49 by 11.77 Å at 90° (1.47 nm²) that is 22.5 Å high.", "dft": "Plane-wave PAW DFT in our DFT code, with a cutoff of 510 eV (around which the plane waves fade out), a 2×2 mesh of k-points shifted from Γ by 0.5 and 0.5 of a step, Gaussian smearing of 0.02 eV and a dipole correction. Structures were converged on r²SCAN+rVV10's own forces, to 0.03 eV/Å unless a doubt says otherwise, by our optimiser, in which a learned potential only chooses the next point. Each energy is then a single point with a search for lower electronic states, magnetic ones included. The values in HSE06-D3(BJ), rev-vdW-DF2, RPBE and ωB97M-V are such single points on r²SCAN+rVV10's structures, and not those methods' own minima or saddles. RPBE has no dispersion term, so can put a state that dispersion binds, as it does a large adsorbed molecule, far too high.", "search": "Where a state's sites or forms were searched, that was done with the potential PET-MAD (PET-MAD-S 1.6, learned from r²SCAN without spin), with D3(BJ) added. DFT relaxed the lowest few, and its lowest is given, passing over any that were seen to have split or swapped atoms. A lower form may exist."}, "known_errors": ["This sort of energy hasn't been checked against measurements.", "On our structures, mostly of non-metals, VASP's single points repeated 133 of r²SCAN+rVV10's barriers to 0.008 eV on average (1% of their mean size), and 159 reaction energies to 0.012 eV (1%). A finer k-mesh moved such values by under 0.01 eV on average (under 1%), and by 0.17 eV at most.", "Energies are electronic ones, extrapolated to no smearing, with no zero-point, thermal or entropy terms and no spin–orbit coupling. They hold for this slab and coverage, and the slab's size wasn't varied for this case."], "values": [{"quantity": "incorporation energy", "definition": "The change in energy as an adatom of Mg and one In atom of the top layer swap roles, which is negative where that is favoured. Each adatom is in the lowest place that was found near the site, other than those in which it enters the lattice, which can be lower. No path between the two was calculated.", "eV": {"r²SCAN+rVV10": -0.72, "HSE06-D3(BJ)": -0.72, "rev-vdW-DF2": -0.7, "RPBE": -0.69, "ωB97M-V": -0.74}, "agreement": "The slab's 4 methods with dispersion agree on the sign, and span 0.04 eV, or 6% of r²SCAN+rVV10's value. RPBE, without dispersion, has the same sign as r²SCAN+rVV10."}], "states": {"about": "All of these are r²SCAN+rVV10's, unless a key names another method. An atom's number is its place in the cell, and a bonded neighbour is any atom within about 1.3 times the sum of the covalent radii, which at a saddle can be a mere contact. A slab's gap and edges are those of the whole thin slab at its k-points, surface states and underside included, so they aren't the material's own. Those points omit Γ, so they can overstate even the slab's gap, and serve only to compare states. The dipole is the whole cell's, and is positive where its positive end is on top.", "each": [{"state": "Mg as an adatom", "formula": "In₃₀MgP₃₀H₁₂", "forms_relaxed_by_dft": 3, "bonded_neighbours_Å": {"Mg73": "P12 2.67, P10 2.67, In7 2.76, In1 3.36", "In8": "P4 2.48, P5 2.51, P20 2.55"}, "bader_charges_e": {"Mg73": 1.42, "In8": 0.86}, "gap_eV": {"r²SCAN+rVV10": 1.37, "HSE06-D3(BJ)": 1.72}, "band_edges_from_the_vacuum_eV": {"r²SCAN+rVV10": {"highest_filled": -4.8, "lowest_empty": -3.43}, "HSE06-D3(BJ)": {"highest_filled": -4.95, "lowest_empty": -3.23}}, "dipole_e_Å": 0.2, "positions_Å": "In1 0.00 11.47 15.16; P4 2.04 4.16 16.04; P5 6.24 4.14 15.98; In7 0.00 5.77 16.04; In8 4.12 5.35 15.39; P10 1.97 10.07 15.86; P12 -1.97 10.08 15.86; P20 4.14 7.26 13.71; Mg73 0.00 8.46 16.65"}, {"state": "Mg in the top layer, and the In atom that it displaced as an adatom nearby", "formula": "In₃₀MgP₃₀H₁₂", "forms_relaxed_by_dft": 5, "bonded_neighbours_Å": {"In73": "P4 2.72, P6 2.87, In1 3.02, In7 3.54", "Mg8": "P5 2.49, P20 2.51, P4 2.58"}, "bader_charges_e": {"In73": 0.54, "Mg8": 1.59}, "gap_eV": {"r²SCAN+rVV10": 1.8, "HSE06-D3(BJ)": 2.15}, "band_edges_from_the_vacuum_eV": {"r²SCAN+rVV10": {"highest_filled": -5.28, "lowest_empty": -3.49}, "HSE06-D3(BJ)": {"highest_filled": -5.45, "lowest_empty": -3.29}}, "dipole_e_Å": 0.22, "positions_Å": "In1 -0.01 -0.39 15.52; P4 1.94 4.17 15.89; P5 6.24 4.01 16.06; P6 -1.98 4.18 15.86; In7 -0.01 5.55 15.17; Mg8 4.21 5.33 15.50; P20 4.14 7.19 13.80; In73 0.07 2.37 16.72"}]}, "run_times": ["relaxations with the learned potential PET-MAD and D3(BJ), 2 runs (73 atoms): 70 to 154 s each on 8 vCPUs (AMD EPYC).", "r²SCAN+rVV10 relaxation in our DFT code, with the learned potential PET-MAD choosing the steps, 8 runs (73 atoms): 56 to 224 s each on 16 vCPUs (AMD EPYC, Intel Xeon).", "r²SCAN+rVV10 single point in our DFT code, with a search for lower electronic states, 8 runs (73 atoms): 85 to 280 s each on 16 vCPUs (AMD EPYC, Intel Xeon).", "rev-vdW-DF2 single point in our DFT code, with a search for lower electronic states, 2 runs (73 atoms): 74 to 77 s each on 16 vCPUs (Intel Xeon).", "RPBE single point in our DFT code, with a search for lower electronic states, 2 runs (73 atoms): 56 to 98 s each on 16 vCPUs (AMD EPYC, Intel Xeon).", "HSE06-D3(BJ) single point in our DFT code, with a search for lower electronic states, 2 runs (73 atoms): 22 s each on one H100.", "ωB97M-V single point in our DFT code, with a search for lower electronic states (73 atoms): 52 s on one H100.", "ωB97M-V single point in our DFT code, with a search for lower electronic states (73 atoms): 2,319 s on 16 vCPUs (AMD EPYC)."]}